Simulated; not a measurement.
{"property": "segregation of a dopant, solute or vacancy to a planar fault", "host": "GaN", "host_structure": "wurtzite", "fault": "prismatic stacking fault on (1 1 -2 0), with a shift of 1/2[1 -1 0 1]", "guest": "Zn on a site of Ga, at a charge of −1", "series": ["Guests on sites of Ga at the prismatic stacking fault on (1 1 -2 0), with a shift of 1/2[1 -1 0 1] in wurtzite GaN"], "definition": "A segregation energy is that of the cell with the guest at a site, less that with it at the reference, 12.0 Å from the fault's middle. A negative one means that the fault binds the guest. The cell has a uniform background of opposite charge, and no free carriers. The record is for this charge alone, which needn't be the stable one.", "method": "r²SCAN, with plane waves and PAW, in a fixed periodic cell of 240 sites, in which the faults lie 24 Å apart and the guest 10.4 Å from its images. The learned potential PET-MAD, which knows no charge, relaxed 24 starts, with the guest or its neighbours pushed off each site. r²SCAN relaxed every atom, from each ideal site, shaken and without symmetry. The plane waves faded out smoothly about a cutoff of 510 eV, with Gaussian smearing of 0.01 eV, and energies are taken to zero width. The k-mesh was 2×2×1, shifted off Γ. The DFT code's search for lower electronic states ran on each final structure, and included magnetic ones. HSE06 and PBEsol repeated the main sites as single points on r²SCAN's structures, at 480 and 480 eV. The structures were scaled by 1.000 for PBEsol, which brings the pure host to that functional's own volume. There is no spin–orbit coupling, and no vibration or temperature. Neighbours are listed out to 2.37 Å, or to 1.22 times the nearest one's distance if that is more.", "known_errors": "No segregation energy has been checked against a measurement. Wider or longer cells moved ten guests' energies by 0.003 eV (3%) on average, and at most by 0.019. A search with about three times the starts, and harder shakes, changed one of 32 cases drawn at random by over 0.01 eV: an interstitial H, by 0.08. None of those guests had a lone pair.", "segregation_energy_on_the_site_nearest_the_fault's_middle_eV": {"r2SCAN": -0.142, "HSE06": -0.134, "PBEsol": -0.118}, "agreement": "The methods agree on the sign. They span 0.024, or 18% of their mean size.", "sites": [{"height_ang": 0.92, "segregation_energy_eV": {"r2SCAN": -0.142, "HSE06": -0.134, "PBEsol": -0.118}, "r2SCAN": {"without_the_guest": {"neighbours_ang": "1 N at 1.914, 1 N at 1.942, 1 N at 1.960, 1 N at 2.017", "bader_charge_e": 1.65}, "neighbours_ang": "1 N at 1.964, 1 N at 2.011, 1 N at 2.026, 1 N at 2.189", "move_off_the_site_ang": 0.06, "bader_charge_e": 1.1, "gap_on_a_mesh_that_misses_the_band_edges_eV": 2.76}}, {"height_ang": 2.47, "segregation_energy_eV": {"r2SCAN": 0.145, "HSE06": 0.15, "PBEsol": 0.131}, "r2SCAN": {"without_the_guest": {"neighbours_ang": "1 N at 1.902, 1 N at 1.936, 1 N at 1.945, 1 N at 1.954", "bader_charge_e": 1.68}, "neighbours_ang": "1 N at 1.966, 2 N at 2.006, 1 N at 2.031", "move_off_the_site_ang": 0.02, "bader_charge_e": 1.13, "gap_on_a_mesh_that_misses_the_band_edges_eV": 2.79}}, {"height_ang": 4.07, "segregation_energy_eV": {"r2SCAN": -0.011}, "r2SCAN": {"without_the_guest": {"neighbours_ang": "2 N at 1.945, 2 N at 1.950", "bader_charge_e": 1.67}, "neighbours_ang": "2 N at 2.018, 2 N at 2.023", "move_off_the_site_ang": 0.0, "bader_charge_e": 1.12, "gap_on_a_mesh_that_misses_the_band_edges_eV": 2.92}}, {"height_ang": 5.66, "segregation_energy_eV": {"r2SCAN": 0.009}, "r2SCAN": {"without_the_guest": {"neighbours_ang": "3 N at 1.945, 1 N at 1.954", "bader_charge_e": 1.67}, "neighbours_ang": "4 N at 2.021", "move_off_the_site_ang": 0.0, "bader_charge_e": 1.12, "gap_on_a_mesh_that_misses_the_band_edges_eV": 2.95}}, {"height_ang": -10.44, "segregation_energy_eV": {"r2SCAN": -0.001}, "r2SCAN": {"without_the_guest": {"neighbours_ang": "3 N at 1.946, 1 N at 1.953", "bader_charge_e": 1.67}, "neighbours_ang": "4 N at 2.021", "move_off_the_site_ang": 0.0, "bader_charge_e": 1.12, "gap_on_a_mesh_that_misses_the_band_edges_eV": 2.94}}, {"height_ang": 12.03, "role": "the reference", "stands_at_eV": 0.0, "r2SCAN": {"without_the_guest": {"neighbours_ang": "3 N at 1.946, 1 N at 1.953", "bader_charge_e": 1.67}, "neighbours_ang": "4 N at 2.021", "move_off_the_site_ang": 0.0, "bader_charge_e": 1.12, "gap_on_a_mesh_that_misses_the_band_edges_eV": 2.94}}], "clean_fault_r2SCAN": {"energy_mJ_per_m2": 1021, "expansion_along_the_normal_ang": 0.185, "volume_for_each_site_ang3": 11.47}, "perfect_crystal_r2SCAN": {"space_group": "P6_3mc (186)", "unstrained_cell_to_which_the_indices_refer": {"a_ang": 3.184, "b_ang": 3.184, "c_ang": 5.184, "alpha": 90.0, "beta": 90.0, "gamma": 120.0}, "bulk_modulus_at_fixed_shape_and_sites_GPa": 197, "unstrained_gap_eV": 2.37}, "structures_r2SCAN": {"about": "The atoms are those nearest the guest, in Å from it, with z along the fault's normal.", "cell_ang": [[10.369, 0.0, 0.0], [0.0, 11.029, 0.0], [-2.592, 0.0, 24.063]], "at_a_height_of_0.92_ang": ["Zn 0.000 0.000 0.000", "N 0.665 0.871 1.631", "N -2.011 -0.013 -0.006", "N 0.676 -0.042 -1.909", "N 0.691 -2.076 -0.044", "Ga 0.006 -1.894 -1.825", "Ga 0.002 2.651 1.556", "Ga 2.573 0.859 1.545", "Ga -0.004 -0.077 3.140", "Ga -2.600 0.863 1.539", "Ga -2.588 -0.047 -1.840", "Ga 2.583 -0.065 -1.853", "Ga -2.585 -1.896 0.005", "Ga 0.002 -2.839 1.521", "Ga 2.585 -1.940 -0.010", "N 3.249 -0.021 -0.003", "N -1.941 -1.960 -1.852", "Ga 0.003 0.850 -3.408"], "at_the_reference": ["Zn 0.000 0.000 0.000", "N 0.668 -1.906 0.000", "N -2.021 0.000 0.000", "N 0.668 0.953 -1.653", "N 0.668 0.953 1.653", "Ga -2.586 0.912 1.577", "Ga -2.586 0.912 -1.578", "Ga -2.585 -1.823 0.000", "Ga 2.582 0.920 1.590", "Ga 2.582 0.920 -1.590", "Ga 2.582 -1.838 0.000", "Ga 0.010 0.009 -3.170", "Ga 0.010 0.009 3.170", "Ga 0.012 2.742 -1.594", "Ga 0.012 2.742 1.594", "Ga 0.011 -2.753 -1.576", "Ga 0.011 -2.753 1.576", "N 3.240 0.000 0.000"]}, "run_times": ["r²SCAN relaxation of the perfect crystal, in the DFT code (4 atoms): 12 s on 8 vCPUs (AMD EPYC).", "a search of a boundary's structures on the learned potential PET-MAD (60 atoms): 46 s on 16 vCPUs (AMD EPYC).", "r²SCAN relaxation of a fault, with single points of it and of the perfect crystal, in the DFT code (60 atoms): 368 s on 16 vCPUs (AMD EPYC).", "a search of a guest's sites and forms on the learned potential PET-MAD (240 atoms): 109 s on 16 vCPUs (AMD EPYC).", "r²SCAN runs of the wide cell without a guest, in the DFT code, 2 runs (240 atoms): 36 to 142 s each on 16 vCPUs (AMD EPYC, Intel Xeon).", "r²SCAN relaxation and single point of a guest at one site, in the DFT code, 6 runs (240 atoms): 393 to 818 s each on 16 vCPUs (AMD EPYC 9R45, Intel Xeon 6975P-C, Intel Xeon Platinum 8488C).", "HSE06 single points on r²SCAN's structures, in the DFT code (240 atoms): 3,583 s on 32 vCPUs (AMD EPYC 9755).", "PBEsol search for the perfect crystal's volume, in the DFT code (4 atoms): 4 s on 8 vCPUs (AMD EPYC).", "PBEsol single points on r²SCAN's structures, in the DFT code, 3 runs (240 atoms): 250 to 502 s each on 16 vCPUs (Intel Xeon, Intel Xeon 6975P-C)."]}